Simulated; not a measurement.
{"material": "P6/mmm TiB₂(10-11) on Ia-3 Tm₂O₃(110)", "family": "metals on semiconductors and insulators", "design": {"substrate": "Tm2O3", "film": "TiB2", "fit": 1}, "method": "One abrupt interface between two stoichiometric slabs in vacuum, at 0 K, with the film strained to the substrate. Indices are on the axes of each space group's standard setting. Each crystal was relaxed beforehand in r²SCAN+rVV10 in VASP. The learned potential PET-MAD ranked its faces and endings, and with D3 chose the arrangement, and but for magnetic metals and some other magnets set the film's thinning and inner displacements and each slab's far face, which DFT holds as they are. r²SCAN+rVV10 in our DFT code (PAW, 480 eV, dipole correction) relaxed up to 6 Å on each side of the interface, and the same atoms of each slab alone, for up to three pairs of endings. The values are those of the pair with the highest work of separation less the cost of its two cuts, which is the potential's less what the bare slabs gain in DFT. Band edges are those of the unstrained bulk crystals in HSE06, plus any spin–orbit shift from r²SCAN in VASP, lined up by the atoms' potentials in each slab's middle, and followed to the interface along any field there.", "check_against_measurements": {"summary": "The barriers were compared with published measurements on 249 pairs, whatever face was measured and with a pair's two barriers related by its measured gap, and were 0.45 eV off for electrons and 0.53 for holes (root mean square), with the largest misses on wide gaps. Their differences between two substrates under one metal beat predicting none, though for electrons only narrowly without the gaps of over 5 eV, but those between two metals on one substrate didn't: they were 0.44 eV off against 0.38, though 70% of those measured at 0.2 eV or more had the right sign. The works were compared with those of 62 pairs, mostly from liquid drops on ceramics or glass and then raised by 28% (the median by which the solid metals' calculated surface energies exceed their liquids' measured surface tensions), and were 0.76 J/m² too high on average, most of all on nitrides, SiC and diamond, and their differences were worse than predicting none (1.04 against 0.54 J/m²). The dipole is unchecked. Where two metals' barriers were calculated to differ by 0.65 eV or more, the measured difference was typically a third of that, so a ranking of metals is the calculation's, and may not hold in real contacts. The 25 electron barriers that were calculated at 0.6 eV or less, with 1.5 eV or more for holes, were 0.5 eV too low on average. About a fifth of the library was added after this comparison: most of its magnets, ordered alloys and semimetals, every crystal of over 24 atoms, and those with Pr, Nd or a noble gas. Eleven electron barriers with those metals, seven of them Cr's, were then 0.77 eV off, or 0.43 without Cr on BN, which was 2.2 eV too low. Three more were stopped unfinished.", "properties": {"electron barrier": {"bar": "missed, with an error in a change of substrate of 0.63 eV, against a bar of 0.40 and 1.31 for predicting no change", "least_change_taken_as_resolved": "0.65 eV"}, "hole barrier": {"bar": "missed, with an error in a change of substrate of 0.80 eV, against a bar of 0.40 and 1.71 for predicting no change", "least_change_taken_as_resolved": "0.8 eV"}}, "failed": {"a barrier's change between two metals on one substrate": "an error of 0.44 eV, against a bar of 0.40 and 0.38 for predicting no change", "work of separation": "an error in a change of 1.04 J/m², against a bar of 0.45 and 0.54 for predicting no change"}}, "known_limit": "Against measurements of liquid metals on crystals with a gap, this method's works of separation did worse than predicting no change. They are those of ideal, clean faces, and can be many times the measured ones, above all on diamond, SiC and nitrides. Where our DFT code holds a lanthanide's 4f shell in the core, it uses pslibrary's PAW files with an added f projector. That projector was set by agreement with VASP, so a repeat in VASP isn't wholly independent.", "warnings": ["The 4f electrons of Tm are held in the core, as for a trivalent atom, by pslibrary's PAW files with an added f projector that was set by agreement with VASP.", "Only those faces of Tm₂O₃ that have small cells were tried, so it may have one of lower energy.", "Nothing tests how far the two crystals would react in time, or whether this interface could be grown. Other faces, endings or oxygen contents can give very different values."], "substrate": {"formula": "Tm2O3", "space_group": "Ia-3", "lattice_lengths_A": [10.362, 10.362, 10.362], "face": "(110)", "cells_in_the_ending": 1, "outer_planes_before_relaxing": "TmO₃, Tm₃O₂ at 0.4 Å, O at 0.6 Å, Tm₃O₃ at 2.0 Å", "on_the_relaxed_bare_face": "each element's outermost atom lies at a depth of 0.0 Å for O and 0.2 Å for Tm", "hse06_gap_eV": 5.64, "r2scan_rvv10_gap_without_spin_orbit_coupling_eV": 4.57, "spin_orbit_coupling_included": true, "bare_ionisation_energy_eV": 6.23, "bare_electron_affinity_eV": 0.59}, "film": {"formula": "TiB2", "space_group": "P6/mmm", "lattice_lengths_A": [3.026, 3.026, 3.219], "face": "(10-11)", "cells_in_the_ending": 1, "outer_planes_before_relaxing": "B, Ti at 0.3 Å, B at 0.7 Å, B at 2.0 Å", "on_the_relaxed_bare_face": "each element's outermost atom lies at a depth of 0.0 Å for B and 0.3 Å for Ti", "note": "The lattice lengths are the unstrained crystal's, and the bare levels the strained film's.", "bare_work_function_eV": 4.62}, "fit": "6 cells of TiB₂(10-11) on 1 of Tm₂O₃(110), with [11-2-3] along [1-1-1], in 75.9 Å² and 208 atoms; the film is strained by +1.9% and −1.2% in the plane and +0.1% along its normal", "values": {"electron_barrier_eV": 1.66, "hole_barrier_eV": 3.98, "work_of_separation_J_per_m2": 1.52, "shortest_distance_across_A": 1.52, "interface_dipole_eV": 2.38}, "standard_errors": {}, "definitions": {"electron_barrier_eV": "The substrate's conduction edge less the Fermi level.", "hole_barrier_eV": "The Fermi level less the substrate's valence edge.", "work_of_separation_J_per_m2": "The energy to part the interface into two relaxed slabs, with the film still strained.", "shortest_distance_across_A": "The shortest distance between an atom of the substrate and one of the film.", "interface_dipole_eV": "How far joining raises the film's levels against the substrate's, from where a common vacuum level puts them."}, "search": ["the learned potential PET-MAD, with D3's dispersion, relaxed 64 placings of 2 pairs of endings, and has a work of separation of 1.87 J/m² for this one", "Tm₂O₃ ends, before relaxing and in one cell of its face, in TmO₃, Tm₃O₂ at 0.4 Å, O at 0.6 Å, Tm₃O₃ at 2.0 Å", "TiB₂ ends, before relaxing and in one cell of its face, in B, Ti at 0.3 Å, B at 0.7 Å, B at 2.0 Å", "the potential has no spin, and was given Y in place of Tm"], "other_endings": ["in the same DFT with Tm₂O₃ ending in Tm₃O₃, TmO₃ at 0.4 Å, TmO₃ at 1.9 Å, Tm₃O₂ at 2.2 Å, which ranks 0.08 J/m² behind: electron barrier 2.05 eV, hole barrier 3.59 eV, dipole +2.19 eV and work of separation 1.44 J/m², with a bare ionisation energy of 6.03 eV for Tm₂O₃ and B–O nearest across (its joined cell's furthest atom, of O, moved 0.97 Å)"], "bonding": "shortest distance across 1.52 Å (B–O, the film's atom first); contacts within 1.17 times their covalent radii and 0.7 Å of both atoms' shortest: B–O 2.6 per nm² at 1.52–1.53 Å, Ti–O 4.0 per nm² at 2.20–2.62 Å, B–Tm 7.9 per nm² at 2.47–2.86 Å, Ti–Tm 4.0 per nm² at 2.88–3.30 Å", "structure": {"cell_A": [[8.974, 0.0, 0.0], [-2.991, 8.461, 0.0], [0.0, 0.0, 43.2]], "symbols": "Tm O O O Tm Tm O O O Tm O Tm O O Tm Tm O O Tm O Tm O O O Tm Tm O O O Tm O Tm O O Tm Tm O O Tm O Tm O O O Tm Tm O O O Tm O Tm O O Tm Tm O O Tm O Tm O O O Tm Tm O O O Tm O Tm O O Tm Tm O O Tm O Tm O O O Tm Tm O O O Tm O Tm O O Tm Tm O O Tm O B Ti B B Ti B B Ti B B Ti B B Ti B B Ti B B Ti B B Ti B B Ti B B Ti B B Ti B B Ti B B Ti B B Ti B B Ti B B Ti B B Ti B B Ti B B Ti B B Ti B B Ti B B Ti B B Ti B B Ti B B Ti B B Ti B B Ti B B Ti B B Ti B B Ti B B Ti B B Ti B B Ti B B Ti B B Ti B B Ti B", "substrate_atoms": 100, "positions_from_the_learned_potential_A": [[1.67, 5.01, 6.68], [5.29, 7.8, 6.65], [5.02, 0.74, 6.68], [3.84, 5.03, 6.71], [4.26, 2.84, 6.89], [-1.7, 7.14, 6.93], [6.35, 3.21, 7.07], [1.95, 2.96, 6.99], [-0.47, 5.39, 6.86], [7.17, 1.15, 7.1], [-0.75, 8.38, 8.36], [4.29, 6.43, 8.31], [1.96, 6.21, 8.46], [-0.49, 2.21, 8.63], [-1.48, 4.2, 8.6], [1.47, 8.44, 8.67], [6.47, 6.22, 8.73], [3.96, 2.17, 8.96], [1.65, 2.0, 8.96], [6.67, 0.06, 8.99], [-1.32, 7.25, 10.37], [6.46, 3.18, 10.43], [4.01, 5.51, 10.4], [-0.47, 5.14, 10.51], [1.7, 5.58, 10.61], [7.64, 1.32, 10.59], [2.01, 3.4, 10.7], [0.83, 7.7, 10.75], [0.83, 0.79, 10.77], [4.3, 3.31, 10.84], [3.83, 8.46, 12.18], [7.28, 4.37, 12.26], [-2.28, 6.58, 12.27], [3.7, 1.79, 12.42], [4.49, 6.35, 12.5], [1.5, 2.12, 12.5], [-0.71, 2.44, 12.59], [2.28, 6.11, 12.74], [1.69, 8.32, 12.75], [5.14, 4.24, 12.82], [7.68, 0.92, 14.09], [2.15, 3.45, 14.17], [-0.84, 5.01, 14.18], [0.98, 0.83, 14.26], [-1.69, 7.12, 14.34], [4.29, 2.89, 14.34], [0.46, 7.55, 14.41], [5.0, 7.22, 14.49], [5.53, 1.06, 14.5], [1.3, 5.43, 14.58], [5.27, 4.14, 15.85], [1.3, 2.26, 15.92], [7.99, 2.07, 15.93], [2.53, 6.49, 16.08], [4.49, -0.0, 16.17], [-1.5, 4.23, 16.17], [3.45, 1.97, 16.25], [-2.01, 6.39, 16.4], [4.68, 6.21, 16.41], [0.71, 4.32, 16.49], [4.68, 3.03, 17.76], [0.46, 7.4, 17.83], [0.98, 1.24, 17.84], [5.53, 0.91, 17.92], [7.68, 1.34, 18.0], [1.69, 5.57, 18.0], [5.0, 7.63, 18.08], [6.82, 3.45, 18.15], [3.83, 5.01, 18.16], [-1.69, 7.54, 18.24], [0.86, 4.23, 19.64], [4.3, 0.13, 19.65], [3.76, 2.38, 19.72], [6.68, 6.04, 19.85], [1.49, 2.1, 19.9], [4.49, 6.35, 19.9], [2.28, 6.67, 20.04], [8.23, 1.84, 20.16], [-1.31, 4.09, 20.1], [-0.85, 8.45, 20.17], [1.72, 5.16, 21.59], [5.1, 7.63, 21.73], [5.1, 0.78, 21.74], [3.99, 5.08, 21.73], [4.31, 2.91, 21.75], [-1.71, 7.18, 21.79], [6.46, 3.35, 21.88], [2.1, 3.0, 22.0], [-0.45, 5.36, 21.93], [7.28, 1.17, 22.08], [2.4, 0.13, 22.96], [4.3, 6.39, 23.53], [2.02, 6.19, 23.64], [-0.43, 2.26, 23.39], [-1.36, 4.28, 23.53], [1.41, 8.22, 23.6], [6.45, 6.12, 23.89], [4.2, 2.17, 24.75], [1.6, 1.88, 23.84], [6.66, 0.04, 24.12], [4.82, 5.66, 36.55], [6.92, 4.81, 36.25], [4.7, 4.03, 36.09], [3.66, 3.66, 34.62], [4.88, 5.68, 34.25], [2.62, 4.88, 33.94], [6.06, 4.51, 32.57], [3.8, 3.71, 32.25], [5.03, 5.73, 31.91], [3.97, 5.36, 30.56], [6.19, 4.56, 30.21], [3.94, 3.76, 29.9], [6.37, 6.21, 28.49], [4.12, 5.42, 28.19], [6.32, 4.61, 27.83], [5.31, 4.23, 26.38], [6.57, 6.26, 25.97], [4.18, 5.4, 25.93], [0.33, 5.66, 36.55], [2.43, 4.81, 36.25], [0.22, 4.03, 36.09], [-0.83, 3.66, 34.62], [0.4, 5.68, 34.25], [7.11, 4.88, 33.94], [1.58, 4.51, 32.57], [-0.69, 3.71, 32.25], [0.54, 5.73, 31.91], [-0.52, 5.36, 30.56], [1.71, 4.57, 30.22], [-0.56, 3.76, 29.9], [1.89, 6.21, 28.51], [-0.37, 5.42, 28.2], [1.85, 4.62, 27.86], [0.83, 4.25, 26.43], [2.04, 6.22, 26.09], [-0.28, 5.41, 25.9], [5.81, 2.84, 36.55], [7.92, 1.99, 36.25], [5.7, 1.21, 36.09], [4.66, 0.84, 34.62], [5.88, 2.86, 34.25], [3.62, 2.06, 33.94], [7.06, 1.69, 32.57], [4.8, 0.89, 32.25], [6.03, 2.91, 31.91], [4.97, 2.54, 30.56], [7.19, 1.73, 30.22], [4.94, 0.93, 29.9], [7.37, 3.39, 28.55], [5.11, 2.58, 28.2], [7.31, 1.77, 27.87], [6.3, 1.42, 26.44], [7.57, 3.43, 26.34], [5.28, 2.62, 25.75], [1.33, 2.84, 36.55], [3.43, 1.99, 36.25], [1.21, 1.21, 36.09], [0.17, 0.84, 34.62], [1.39, 2.86, 34.25], [8.11, 2.06, 33.94], [2.57, 1.69, 32.57], [0.31, 0.89, 32.25], [1.54, 2.91, 31.91], [0.48, 2.54, 30.56], [2.71, 1.74, 30.24], [0.44, 0.93, 29.89], [2.89, 3.4, 28.55], [0.64, 2.6, 28.26], [2.85, 1.8, 27.91], [1.79, 1.42, 26.51], [3.06, 3.42, 26.27], [0.72, 2.63, 26.06], [6.81, 0.02, 36.55], [5.92, 7.63, 36.25], [3.71, 6.85, 36.09], [2.66, 6.48, 34.62], [6.88, 0.04, 34.25], [1.63, 7.7, 33.94], [5.07, 7.33, 32.57], [2.8, 6.53, 32.25], [7.02, 0.09, 31.91], [2.97, 8.18, 30.56], [5.2, 7.38, 30.2], [2.94, 6.58, 29.88], [8.37, 0.56, 28.52], [3.11, 8.22, 28.17], [5.34, 7.42, 27.81], [4.28, 7.04, 26.38], [8.54, 0.64, 26.21], [3.33, 8.34, 25.59], [2.32, 0.02, 36.55], [1.44, 7.63, 36.25], [-0.78, 6.85, 36.09], [-1.82, 6.48, 34.62], [2.39, 0.04, 34.25], [6.11, 7.7, 33.94], [0.58, 7.33, 32.57], [-1.68, 6.53, 32.25], [2.54, 0.09, 31.91], [-1.51, 8.18, 30.56], [0.72, 7.37, 30.21], [-1.56, 6.58, 29.88], [3.88, 0.55, 28.56], [-1.36, 8.22, 28.21], [0.87, 7.42, 27.82], [-0.17, 7.08, 26.32], [4.0, 0.68, 26.34], [-1.26, 8.31, 25.88]], "relaxed_positions_A": [[1.67, 5.01, 6.68], [5.29, 7.8, 6.65], [5.02, 0.74, 6.68], [3.84, 5.03, 6.71], [4.26, 2.84, 6.89], [-1.7, 7.14, 6.93], [6.35, 3.21, 7.07], [1.95, 2.96, 6.99], [-0.47, 5.39, 6.86], [7.17, 1.15, 7.1], [-0.75, 8.38, 8.36], [4.29, 6.43, 8.31], [1.96, 6.21, 8.46], [-0.49, 2.21, 8.63], [-1.48, 4.2, 8.6], [1.47, 8.44, 8.67], [6.47, 6.22, 8.73], [3.96, 2.17, 8.96], [1.65, 2.0, 8.96], [6.67, 0.06, 8.99], [-1.32, 7.25, 10.37], [6.46, 3.18, 10.43], [4.01, 5.51, 10.4], [-0.47, 5.14, 10.51], [1.7, 5.58, 10.61], [7.64, 1.32, 10.59], [2.01, 3.4, 10.7], [0.83, 7.7, 10.75], [0.83, 0.79, 10.77], [4.3, 3.31, 10.84], [3.83, 8.46, 12.18], [7.28, 4.37, 12.26], [-2.28, 6.58, 12.27], [3.7, 1.79, 12.42], [4.49, 6.35, 12.5], [1.5, 2.12, 12.5], [-0.71, 2.44, 12.59], [2.28, 6.11, 12.74], [1.69, 8.32, 12.75], [5.14, 4.24, 12.82], [7.68, 0.92, 14.09], [2.15, 3.45, 14.17], [-0.84, 5.01, 14.18], [0.98, 0.83, 14.26], [-1.69, 7.12, 14.34], [4.29, 2.89, 14.34], [0.46, 7.55, 14.41], [5.0, 7.22, 14.49], [5.53, 1.06, 14.5], [1.3, 5.43, 14.58], [5.27, 4.14, 15.85], [1.3, 2.26, 15.92], [7.99, 2.07, 15.93], [2.53, 6.49, 16.08], [4.49, 0.0, 16.17], [-1.5, 4.23, 16.17], [3.45, 1.97, 16.25], [-2.01, 6.39, 16.4], [4.68, 6.21, 16.41], [0.71, 4.32, 16.49], [4.68, 3.03, 17.76], [0.46, 7.4, 17.83], [0.98, 1.24, 17.84], [5.53, 0.91, 17.92], [7.68, 1.34, 18.0], [1.69, 5.57, 18.0], [5.0, 7.63, 18.08], [6.82, 3.45, 18.15], [3.83, 5.01, 18.16], [-1.69, 7.54, 18.24], [0.88, 4.2, 19.53], [4.27, 0.13, 19.59], [3.72, 2.36, 19.61], [6.69, 6.03, 19.75], [1.48, 2.08, 19.86], [4.5, 6.36, 19.83], [2.28, 6.68, 19.93], [8.24, 1.86, 20.04], [-1.27, 4.09, 20.03], [-0.86, 8.45, 20.08], [1.76, 5.14, 21.45], [5.12, 7.66, 21.55], [5.11, 0.83, 21.55], [4.01, 5.07, 21.56], [4.33, 2.93, 21.6], [-1.71, 7.13, 21.7], [6.45, 3.35, 21.7], [2.17, 3.0, 21.87], [-0.41, 5.34, 21.77], [7.28, 1.18, 21.9], [2.42, 0.1, 22.77], [4.31, 6.45, 23.3], [2.08, 6.29, 23.26], [-0.33, 2.33, 22.97], [-1.34, 4.27, 23.3], [1.44, 8.26, 23.36], [6.43, 6.06, 23.55], [4.21, 2.16, 24.49], [1.58, 1.83, 23.59], [6.66, 0.07, 23.85], [4.79, 5.63, 36.3], [6.9, 4.79, 36.01], [4.68, 4.01, 35.84], [3.64, 3.64, 34.37], [4.86, 5.66, 34.01], [2.6, 4.86, 33.7], [6.04, 4.49, 32.33], [3.78, 3.69, 32.01], [5.01, 5.71, 31.67], [3.95, 5.33, 30.31], [6.17, 4.54, 29.96], [3.93, 3.74, 29.64], [6.37, 6.19, 28.24], [4.1, 5.4, 27.93], [6.33, 4.59, 27.56], [5.31, 4.21, 26.12], [6.56, 6.24, 25.75], [4.17, 5.38, 25.66], [0.3, 5.63, 36.3], [2.41, 4.79, 36.01], [0.19, 4.01, 35.84], [-0.85, 3.64, 34.37], [0.37, 5.66, 34.01], [7.09, 4.86, 33.7], [1.55, 4.49, 32.33], [-0.71, 3.69, 32.01], [0.52, 5.71, 31.67], [-0.54, 5.33, 30.31], [1.7, 4.54, 29.97], [-0.58, 3.74, 29.65], [1.88, 6.19, 28.26], [-0.38, 5.4, 27.95], [1.85, 4.61, 27.59], [0.82, 4.23, 26.17], [2.03, 6.22, 25.88], [-0.29, 5.39, 25.64], [5.79, 2.81, 36.3], [7.89, 1.97, 36.01], [5.68, 1.19, 35.84], [4.63, 0.82, 34.37], [5.86, 2.84, 34.01], [3.6, 2.04, 33.7], [7.04, 1.67, 32.33], [4.77, 0.87, 32.01], [6.0, 2.89, 31.67], [4.94, 2.51, 30.31], [7.17, 1.71, 29.97], [4.92, 0.92, 29.64], [7.35, 3.37, 28.3], [5.1, 2.57, 27.92], [7.31, 1.76, 27.61], [6.29, 1.41, 26.2], [7.58, 3.41, 26.09], [5.28, 2.6, 25.48], [1.3, 2.81, 36.3], [3.41, 1.97, 36.01], [1.19, 1.19, 35.84], [0.15, 0.82, 34.37], [1.37, 2.84, 34.01], [8.08, 2.04, 33.7], [2.55, 1.67, 32.33], [0.29, 0.87, 32.01], [1.52, 2.89, 31.67], [0.46, 2.51, 30.31], [2.69, 1.72, 29.98], [0.42, 0.91, 29.64], [2.88, 3.38, 28.28], [0.62, 2.58, 27.99], [2.84, 1.78, 27.63], [1.77, 1.4, 26.25], [3.06, 3.42, 25.98], [0.71, 2.61, 25.77], [6.79, -0.01, 36.3], [5.9, 7.61, 36.01], [3.68, 6.83, 35.84], [2.64, 6.46, 34.37], [6.85, 0.02, 34.01], [1.6, 7.68, 33.7], [5.04, 7.31, 32.33], [2.78, 6.51, 32.01], [7.0, 0.07, 31.67], [2.95, 8.15, 30.31], [5.18, 7.35, 29.95], [2.93, 6.56, 29.63], [8.36, 0.54, 28.27], [3.1, 8.2, 27.91], [5.34, 7.4, 27.54], [4.29, 7.03, 26.11], [8.54, 0.63, 25.97], [3.31, 8.34, 25.33], [2.3, -0.01, 36.3], [1.41, 7.61, 36.01], [-0.81, 6.83, 35.84], [-1.85, 6.46, 34.37], [2.37, 0.02, 34.01], [6.09, 7.68, 33.7], [0.56, 7.31, 32.33], [-1.71, 6.51, 32.01], [2.51, 0.07, 31.67], [-1.54, 8.15, 30.31], [0.7, 7.35, 29.96], [-1.58, 6.55, 29.63], [3.86, 0.54, 28.31], [-1.37, 8.21, 27.95], [0.85, 7.4, 27.57], [-0.18, 7.06, 26.06], [4.01, 0.65, 26.08], [-1.28, 8.29, 25.63]], "largest_force_eV_per_A": 0.055}, "run_times": ["structure search with the learned potential PET-MAD and D3 (208 atoms): 849 s on 16 vCPUs (AMD EPYC).", "r²SCAN+rVV10 potentials and edges of a bulk crystal in our DFT code (40 atoms): 13 s on 16 vCPUs (AMD EPYC).", "HSE06 band edges of a bulk crystal in our DFT code (40 atoms): 82 s on 60 vCPUs (AMD EPYC).", "r²SCAN+rVV10 relaxation of a slab in our DFT code, 5 runs (100 to 208 atoms): 82 to 1,098 s each on 16 vCPUs (AMD EPYC, Intel Xeon).", "r²SCAN+rVV10 single point of a slab in our DFT code, 5 runs (100 to 208 atoms): 54 to 504 s each on 16 vCPUs (AMD EPYC, Intel Xeon)."]}